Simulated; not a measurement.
{"what": "One Ar atom of 25 eV hits a rearranged form of amorphous Si₃N₄ with NH₂ and NH, along the normal, as an ion from a plasma would", "aimed_at": "point 1 of an evenly scattered sequence", "series": "Other records change one of the energy, the projectile, the angle, the aim and the surface.", "method": "Born–Oppenheimer dynamics on r²SCAN forces from plane-wave PAW DFT in VASP, at a cutoff of 400 eV, with the PAW files Si_GW, N_GW_new, H_GW and Ar_GW, the Γ point, Gaussian smearing of 0.08 eV and no dipole correction. Our script moved the atoms by velocity Verlet, with a varying time step. The slab was relaxed in r²SCAN, to forces of 0.04 eV/Å, and starts at rest, with no thermal or zero-point motion. The Ar arrives as a neutral atom with 25 eV far from the surface, and stands for an ion that has been neutralised on its way in. The atoms at the slab's back are on weak springs, with friction and a mass of at least 16 daltons, so that they take up the shock as a deep solid would. Atoms over 6.1 Å to the side of the first contact have a weaker friction, which takes up what would have spread sideways, unless the projectile has touched them or they're off their sites. Spin-polarised states are tried as atoms come loose. They're also tried every 70 steps while a bond is broken. If a trial's state is lower, and the atom or group that gains the moment is loose, that gets the difference back as motion, having been pulled back by too high a state. Otherwise the difference is lost. Whatever comes clear of the slab is taken out of the cell, and its energy is corrected for the rest of its way by calculating it and the slab apart. The run ends 60 fs after the last atom had 1 eV or was on its way out, or at a limit of time or steps. It goes on for up to 510 fs after the hardest collision while a halogen, or a projectile heavier than He, is driven in and most of the energy is potential, since it may then rebound. If a bond has changed, an atom other than H is over 2 Å from its place, or the slab has gained or lost an atom, it's then relaxed with its back held, which is a sudden quench.", "surface": "The slab was cut from a glass that learned NEP potentials quenched from the melt, and that r²SCAN+rVV10 relaxed to zero stress. Its lower part is held, and the cut bonds there are capped with H. The learned PET-MAD-S 1.6 annealed both the glass and the slab's top, and r²SCAN+rVV10 then chose among several forms. This is one patch of 1.2 nm² of one glass, whose sites differ from each other and from other patches'. Its top has tetrahedra that share an edge, which may be unusually reactive. All that, and any count in its name, describes the surface as it was first made. A further search with nothing added, on learned potentials and then in DFT, found a rearranged form, which is the start here. Its energy against the first, in eV a cell, is -0.89 in r²SCAN+rVV10, -1.07 in RPBE and -0.80 in rev-vdW-DF2. Back bonds broken: 3 Si–N. New ones: 2 Si–N. It has 2 more NH and 1 fewer NH₂. Pairs of tetrahedra that share an edge, which may be unusually reactive: 6, against 5 at first. A real surface needn't have this form. For this impact it was repeated sideways, to 2 times the area. The cell is Si₆₂N₉₂H₅₆, over 233 Å², and 10.2 Å thick. Here only 54 atoms count as its back, and the rest are free.", "known_errors": "This is one trajectory, and no yield or mean. The first collision changes smoothly with the aim and the energy, but what leaves and what damage stays can change wholly with a shift of a few tenths of an Å, as a real surface's vibrations would bring. The surface is undamaged, where one under a plasma is soon disordered. The electrons stay in their ground state, so an ion's neutralisation energy and any heating of the electrons are left out. Along the part of its path that lies no more than 1 Å outside the slab, Lindhard and Scharff's formula puts the projectile's loss to them at 2.8 eV (11% of its energy), which is only a rough guide for so slow an atom, and ignores the slab's gap, which should lessen it. The usual cells' sizes and frictions were tested with the learned potential NEP89 and a ZBL repulsion, on 780 impacts of Ar at 25 to 75 eV on 13 surfaces, against cells of about 800 to 1,500 atoms, which for the amorphous ones were wider but no deeper. The projectile's fate was the same in 97%, and the energy that it kept differed by a mean 0.4% of the impact's. Where either cell lost an atom off its top, both lost as many in about 70%. The counts of broken bonds differed by 28% of their mean. This sort of impact hasn't been checked against measurements.", "doubts": ["Some of these results are doubtful; see the notes after them."], "depths": "Depths count down from the host's top, which is the highest atom of its own elements in the slab at rest, outside any loose molecule, and are negative above that. Bonds are judged by distance.", "first_atoms_near_the_line_of_flight_in_r²SCAN": [{"atom": "N", "depth_Å": 4.2, "off_the_line_by_Å": 1.12, "bonded_to": "3 Si", "its_shortest_bond_Å": 1.69, "Bader_charge_e": -2.3}, {"atom": "Si", "depth_Å": 5.21, "off_the_line_by_Å": 0.41, "bonded_to": "4 N", "its_shortest_bond_Å": 1.74, "Bader_charge_e": 3.04}, {"atom": "N", "depth_Å": 4.34, "off_the_line_by_Å": 1.95, "bonded_to": "3 Si", "its_shortest_bond_Å": 1.72, "Bader_charge_e": -2.29}, {"atom": "N", "depth_Å": 5.55, "off_the_line_by_Å": 1.71, "bonded_to": "3 Si", "its_shortest_bond_Å": 1.75, "Bader_charge_e": -2.29}], "outcome_in_r²SCAN": "The Ar is reflected, and keeps 3.24 eV (13.0% of its energy). Nothing else leaves within 301 fs. No bond is left broken or new.", "the_trajectory_in_r²SCAN": {"fs": 301, "steps": 207, "the_projectile's_greatest_depth_Å": 4.14, "its_closest_approaches_Å": {"H": 1.97, "N": 1.84, "Si": 1.77}, "what_came_clear": [{"what": "Ar", "through": "the top", "clear_after_fs": 241, "kinetic_energy_far_away_eV": 3.24, "degrees_from_the_normal": 15, "turned_by_degrees": 165, "cost_of_the_rest_of_its_way_when_taken_out_eV": 0.03}], "greatest_kinetic_energy_of_one_of_the_slab's_atoms_eV": {"Si": {"in_the_trajectory": 1.58, "from_a_head-on_collision_of_two_free_atoms": 24.24}, "N": {"in_the_trajectory": 5.1, "from_a_head-on_collision_of_two_free_atoms": 19.22}, "H": {"in_the_trajectory": 0.23, "from_a_head-on_collision_of_two_free_atoms": 2.4, "note": "This leaves out the H atoms at the slab's back, which were given a mass of 16 daltons."}}, "where_the_energy_is_at_the_end_eV": {"the_motion_of_all_that_left": 3.24, "the_motion_of_all_that_stayed": 4.57, "potential_energy": 5.32, "taken_up_by_friction": 12.39, "lost_by_the_total's_error": -0.52}, "some_steps": {"columns": ["fs", "the projectile's depth, Å", "its kinetic energy, eV", "its nearest atom, Å", "the slab's kinetic energy, eV", "the potential energy, eV"], "rows": [[1.2, -1.05, 25.01, "H 2.98", 0.0, -0.01], [7.1, -0.4, 24.96, "H 2.57", 0.0, 0.06], [13.0, 0.25, 24.76, "H 2.30", 0.01, 0.27], [19.0, 0.9, 24.44, "H 2.25", 0.05, 0.57], [25.0, 1.54, 24.07, "H 2.40", 0.09, 0.91], [31.1, 2.19, 22.76, "N 2.31", 0.14, 2.16], [37.5, 2.83, 17.81, "N 1.89", 1.05, 6.22], [41.9, 3.2, 13.27, "N 1.86", 3.44, 8.37], [71.9, 4.14, 3.21, "N 2.23", 7.75, 13.81], [127.4, 3.15, 1.95, "H 1.99", 9.3, 10.29], [184.4, 1.51, 2.96, "H 2.17", 6.1, 9.2], [233.9, -0.38, 3.28, "H 3.13", 6.69, 5.99], [274.4, null, null, null, 5.29, 5.64]]}}, "the_hardest_collision": {"about": "The step with the greatest force on the projectile, before anything had left. Its potential energy counts from the slab at rest and the projectile far away, and is a single point in each method on r²SCAN's structures.", "fs": 41.9, "depth_Å": 3.2, "nearest_atom": "N", "distance_Å": 1.86, "r²SCAN_force_eV_per_Å": 17.1, "the_projectile's_kinetic_energy_eV": 13.27, "potential_energy_eV": {"r²SCAN": 8.36, "r²SCAN+rVV10": 8.14, "PBEsol": 7.72, "RPBE": 9.05, "HSE06": 8.37}, "the_methods'_spread": "1.33 eV, which is 5% of the impact's energy"}, "tests": [{"test": "The whole impact again in r²SCAN, with time steps half as long", "outcome": "The Ar is reflected, and keeps 3.25 eV (13.0% of its energy). Nothing else leaves within 301 fs. No bond is left broken or new.", "the_projectile's_greatest_depth_Å": 4.14, "the_fastest_recoil_eV": 5.12}], "starting_structure": {"about": "36 atoms at and beneath the first contact, relaxed in r²SCAN. All places are in Cartesian Å, with x and y from the aim, and z from the host's top. The line of flight crosses x = y = 0 at z = 2.73.", "cell": [[-10.136, 10.854, 0.0], [-11.321, -10.854, 0.0], [0.0, 0.0, 24.2]], "r²SCAN_gap_on_these_k-points_eV": 4.22, "atoms": ["H 2.81 3.44 0.73", "H -4.10 -1.17 -0.88", "H 0.13 2.11 -1.05", "H 3.26 -2.44 -1.13", "H 2.00 -3.48 -1.36", "N 1.08 2.17 -1.40", "N -4.95 -1.18 -1.43", "Si 2.14 3.57 -1.51", "N 2.59 -2.79 -1.81", "H 0.64 -5.15 -2.11", "H 2.24 -0.89 -2.41", "H -0.08 3.54 -2.60", "N 3.00 2.65 -2.66", "N -1.04 3.28 -2.77", "Si 1.78 1.47 -2.84", "N 2.47 -0.06 -2.98", "H -0.92 -2.07 -3.08", "Si 3.33 -3.29 -3.30", "N -3.11 1.97 -3.31", "N 4.36 -1.90 -3.72", "Si -2.58 -3.54 -3.79", "Si -1.45 1.96 -3.83", "N -1.50 -2.26 -3.88", "Si 3.82 -0.27 -4.04", "N -3.81 -0.68 -4.13", "N -1.09 0.29 -4.20", "N 1.95 -3.86 -4.32", "N 0.97 1.69 -4.34", "Si -4.18 1.04 -4.34", "Si -2.19 -0.91 -4.63", "Si 0.33 0.25 -5.21", "Si 0.52 3.04 -5.36", "N -1.15 2.70 -5.42", "N 1.17 -1.24 -5.55", "Si 1.42 -2.96 -5.74", "N 0.00 0.63 -6.90"]}, "notes_on_the_results": {"doubts": ["The total energy rose by up to 0.52 eV (2% of the impact's energy)."]}, "run_times": ["r²SCAN relaxation in VASP (210 atoms): 3,428 s on 32 vCPUs (Intel Xeon).", "single points of a free atom or molecule in VASP, in several spin states (r²SCAN) (1 atoms): 32 s on 16 vCPUs (AMD EPYC).", "a leg of a r²SCAN trajectory in VASP, 8 runs (211 atoms): 1,104 to 7,781 s each on 32 vCPUs (AMD EPYC).", "single points in VASP (r²SCAN, r²SCAN+rVV10, PBEsol, RPBE), 2 runs (210 to 211 atoms): 425 to 590 s each on 32 vCPUs (AMD EPYC, Intel Xeon).", "single points of a free atom or molecule in VASP, in several spin states (r²SCAN, r²SCAN+rVV10, PBEsol, RPBE) (1 atoms): 54 s on 16 vCPUs (AMD EPYC).", "r²SCAN single point in VASP, with Bader's charges by critic2 (210 atoms): 296 s on 32 vCPUs (AMD EPYC).", "single points in VASP (r²SCAN, HSE06), 2 runs (210 to 211 atoms): 1,549 to 1,599 s each on 32 vCPUs (AMD EPYC).", "single points of a free atom or molecule in VASP, in several spin states (r²SCAN, HSE06) (1 atoms): 52 s on 16 vCPUs (AMD EPYC)."]}